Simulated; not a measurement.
{"material": "Fm-3m Cs₂PbCl₆(111) on P-3m1 SrMg₂As₂(0001)", "family": "junctions of semiconductors and insulators", "design": {"substrate": "SrMg2As2", "film": "Cs2PbCl6", "fit": 1}, "method": "One abrupt interface between two stoichiometric slabs in vacuum, at 0 K, with the film strained to the substrate. Indices are on the axes of each space group's standard setting. Each crystal was relaxed beforehand in r²SCAN+rVV10 in VASP. The learned potential PET-MAD ranked its faces and endings, and with D3 chose the arrangement, and but for magnetic metals and some other magnets set the film's thinning and inner displacements and each slab's far face, which DFT holds as they are. r²SCAN+rVV10 in our DFT code (PAW, 480 eV, dipole correction) relaxed up to 6 Å on each side of the interface, and the same atoms of each slab alone, for up to three pairs of endings. The values are those of the pair with the highest work of separation less the cost of its two cuts, which is the potential's less what the bare slabs gain in DFT. Band edges are those of the unstrained bulk crystals in HSE06, plus any spin–orbit shift from r²SCAN in VASP, lined up by the atoms' potentials in each slab's middle, and followed to the interface along any field there.", "check_against_measurements": {"summary": "The valence offsets were compared with published measurements on 103 pairs, whatever face was measured, and the conduction offsets on 40, many of them derived from measured gaps. They were 0.91 and 0.93 eV off (root mean square). Half of the valence offsets were within 0.38 eV, but 19 missed by over 1 eV, and the worst by 3.9 eV. Sorted afterwards, those with a face that is said to be made neutral by a partly filled plane, or with a warning of a field, did no better than predicting no change, and those with a gap of over 6 eV were about 1.2 eV off. The work and the dipole are unchecked. About a fifth of the library was added after this comparison: most of its magnets, ordered alloys and semimetals, every crystal of over 24 atoms, and those with Pr, Nd or a noble gas.", "properties": {"valence offset": {"bar": "missed, with a mean error in a change of 0.92 eV, against a bar of 0.35 and 1.76 for predicting no change", "least_change_taken_as_resolved": "0.95 eV"}, "conduction offset": {"bar": "missed, with a mean error in a change of 0.70 eV, against a bar of 0.35 and 1.42 for predicting no change", "least_change_taken_as_resolved": "0.95 eV"}}}, "known_limit": "Our DFT code often warns that a k-mesh, which is shifted off Γ, lacks the crystal's symmetry. For 107 bulk crystals with that warning, the HSE06 gaps were within 0.1 eV of VASP's. Its effect on the slabs is untested.", "warnings": ["Nothing tests how far the two crystals would react in time, or whether this interface could be grown. Other faces, endings or oxygen contents can give very different values."], "caution": "Some of these results are doubtful; see the notes after them.", "substrate": {"formula": "SrMg2As2", "space_group": "P-3m1", "lattice_lengths_A": [4.402, 4.402, 7.389], "face": "(0001)", "cells_in_the_ending": 1, "outer_planes_before_relaxing": "Mg, As at 0.8 Å, Sr at 2.7 Å", "on_the_relaxed_bare_face": "each element's outermost atom lies at a depth of 0.0 Å for Mg, 0.6 Å for As and 2.6 Å for Sr", "hse06_gap_eV": 1.86, "r2scan_rvv10_gap_without_spin_orbit_coupling_eV": 1.7, "spin_orbit_coupling_included": true, "bare_ionisation_energy_eV": 4.18, "bare_electron_affinity_eV": 2.33}, "film": {"formula": "Cs2PbCl6", "space_group": "Fm-3m", "lattice_lengths_A": [10.377, 10.377, 10.377], "face": "(111)", "cells_in_the_ending": 1, "outer_planes_before_relaxing": "CsCl₃, Pb at 1.5 Å, CsCl₃ at 3.0 Å", "on_the_relaxed_bare_face": "each element's outermost atom lies at a depth of 0.0 Å for Cl, 0.2 Å for Cs and 1.4 Å for Pb", "note": "The lattice lengths are the unstrained crystal's, and the bare levels the strained film's.", "hse06_gap_eV": 2.42, "r2scan_rvv10_gap_without_spin_orbit_coupling_eV": 1.59, "spin_orbit_coupling_included": true, "bare_ionisation_energy_eV": 7.85, "bare_electron_affinity_eV": 5.43}, "fit": "1 cell of Cs₂PbCl₆(111) on 3 of SrMg₂As₂(0001), with [10-1] along [1-100], in 50.3 Å² and 81 atoms; the film is strained by +3.9% and +3.9% in the plane and −2.0% along its normal", "values": {"valence_offset_eV": -1.25, "conduction_offset_eV": -0.69, "work_of_separation_J_per_m2": 0.99, "shortest_distance_across_A": 2.32, "interface_dipole_eV": 2.42, "alignment": "staggered (type II), with the lower conduction edge in Cs₂PbCl₆ and the higher valence edge in SrMg₂As₂"}, "standard_errors": {}, "definitions": {"valence_offset_eV": "The film's valence edge less the substrate's.", "conduction_offset_eV": "The film's conduction edge less the substrate's.", "work_of_separation_J_per_m2": "The energy to part the interface into two relaxed slabs, with the film still strained.", "shortest_distance_across_A": "The shortest distance between an atom of the substrate and one of the film.", "interface_dipole_eV": "How far joining raises the film's levels against the substrate's, from where a common vacuum level puts them."}, "search": ["the learned potential PET-MAD, with D3's dispersion, relaxed 32 placings, and has a work of separation of 1.18 J/m² for this one", "SrMg₂As₂ ends, before relaxing and in one cell of its face, in Mg, As at 0.8 Å, Sr at 2.7 Å", "Cs₂PbCl₆ ends, before relaxing and in one cell of its face, in CsCl₃, Pb at 1.5 Å, CsCl₃ at 3.0 Å"], "other_endings": [], "bonding": "shortest distance across 2.32 Å (Cl–Mg, the film's atom first); contacts within 1.17 times their covalent radii and 0.7 Å of both atoms' shortest: Cl–Mg 6.0 per nm² at 2.32 Å, Cs–As 2.0 per nm² at 4.09 Å", "structure": {"cell_A": [[0.0, 7.624, 0.0], [-6.603, -3.812, 0.0], [0.0, 0.0, 57.6]], "symbols": "Mg As Sr As Mg Mg As Sr As Mg Mg As Sr As Mg Mg As Sr As Mg Mg As Sr As Mg Mg As Sr As Mg Mg As Sr As Mg Mg As Sr As Mg Mg As Sr As Mg Cs Cl Cl Cl Pb Cl Cl Cl Cs Cs Cl Cl Cl Pb Cl Cl Cl Cs Cs Cl Cl Cl Pb Cl Cl Cl Cs Cs Cl Cl Cl Pb Cl Cl Cl Cs", "substrate_atoms": 45, "positions_from_the_learned_potential_A": [[-2.21, 1.27, 7.0], [-4.4, 2.54, 7.59], [-4.4, 0.0, 9.6], [-2.2, 1.27, 11.52], [-4.4, 2.54, 12.33], [-2.2, 1.27, 14.23], [-4.4, 2.54, 15.03], [-4.4, 0.0, 16.97], [-2.2, 1.27, 18.91], [-4.4, 2.54, 19.72], [-2.2, 1.27, 21.61], [-4.4, 2.54, 22.38], [-4.36, 0.03, 24.38], [-2.2, 1.27, 26.35], [-4.49, 2.59, 27.19], [-4.41, -2.54, 7.0], [-0.0, 2.54, 7.59], [-6.6, -3.81, 9.6], [-4.4, -2.54, 11.52], [-6.6, -1.27, 12.33], [-4.4, -2.54, 14.23], [-6.6, -1.27, 15.03], [0.0, 0.0, 16.97], [-4.4, -2.54, 18.91], [-6.6, -1.27, 19.72], [-4.4, -2.54, 21.61], [-0.0, 2.54, 22.38], [-0.04, 0.02, 24.39], [-4.4, 5.08, 26.05], [-6.5, -1.22, 27.19], [-0.0, 5.09, 7.0], [-2.2, -1.27, 7.59], [-2.2, 3.82, 9.6], [-6.6, 1.27, 11.52], [-2.2, 6.35, 12.33], [-6.6, 1.27, 14.23], [-2.2, 6.35, 15.03], [-2.2, 3.81, 16.97], [-6.6, 1.27, 18.91], [-2.2, 6.35, 19.72], [-6.6, 1.27, 21.61], [-2.2, 6.35, 22.38], [-2.19, 3.76, 24.38], [-6.6, 1.27, 26.09], [-2.2, 6.24, 27.2], [-4.35, -2.5, 50.4], [-1.0, 6.95, 50.6], [-4.45, 1.3, 50.6], [-1.02, 3.31, 50.6], [-6.56, 1.31, 49.18], [-5.53, -0.49, 47.69], [-2.02, 5.14, 47.69], [-5.51, 3.1, 47.69], [-2.16, 1.31, 47.68], [-6.55, 1.31, 44.66], [-3.18, 3.14, 44.68], [-0.05, 1.28, 44.68], [-3.22, -0.49, 44.68], [-2.15, 1.31, 43.23], [-1.13, -0.52, 41.78], [-4.24, 1.33, 41.78], [-1.08, 3.11, 41.77], [-4.35, -2.5, 41.8], [-2.15, 1.31, 38.78], [-5.38, -0.68, 38.81], [-2.25, 5.09, 38.81], [-5.42, 3.32, 38.81], [-4.35, -2.5, 37.36], [-3.33, 3.29, 35.9], [-6.45, -2.48, 35.91], [-3.28, -0.7, 35.9], [-6.55, 1.31, 35.93], [-4.39, -2.51, 32.92], [-0.83, 7.1, 32.97], [-4.44, 1.06, 32.98], [-1.28, 3.39, 32.96], [-6.59, 1.31, 31.41], [-5.92, -1.02, 29.42], [-2.34, 5.68, 29.43], [-4.92, 3.03, 29.42], [-2.19, 1.3, 30.52]], "relaxed_positions_A": [[-2.21, 1.27, 7.0], [-4.4, 2.54, 7.59], [-4.4, 0.0, 9.6], [-2.2, 1.27, 11.52], [-4.4, 2.54, 12.33], [-2.2, 1.27, 14.23], [-4.4, 2.54, 15.03], [-4.4, 0.0, 16.97], [-2.2, 1.27, 18.91], [-4.4, 2.54, 19.72], [-2.2, 1.27, 21.61], [-4.4, 2.54, 22.39], [-4.36, 0.03, 24.38], [-2.2, 1.27, 26.42], [-4.49, 2.58, 27.27], [-4.41, -2.54, 7.0], [-0.0, 2.54, 7.59], [-6.6, -3.81, 9.6], [-4.4, -2.54, 11.52], [-6.6, -1.27, 12.33], [-4.4, -2.54, 14.23], [-6.6, -1.27, 15.03], [0.0, 0.0, 16.97], [-4.4, -2.54, 18.91], [-6.6, -1.27, 19.72], [-4.4, -2.54, 21.61], [0.0, 2.54, 22.39], [-0.04, 0.02, 24.38], [-4.4, 5.09, 26.13], [-6.51, -1.21, 27.27], [-0.0, 5.09, 7.0], [-2.2, -1.27, 7.59], [-2.2, 3.82, 9.6], [-6.6, 1.27, 11.52], [-2.2, 6.35, 12.33], [-6.6, 1.27, 14.23], [-2.2, 6.35, 15.03], [-2.2, 3.81, 16.97], [-6.6, 1.27, 18.91], [-2.2, 6.35, 19.72], [-6.6, 1.27, 21.61], [-2.2, 6.35, 22.39], [-2.19, 3.77, 24.38], [-6.6, 1.27, 26.14], [-2.18, 6.26, 27.27], [-4.38, -2.51, 50.38], [-1.03, 6.95, 50.57], [-4.48, 1.3, 50.57], [-1.05, 3.3, 50.58], [-6.58, 1.31, 49.16], [-5.56, -0.49, 47.67], [-2.05, 5.13, 47.67], [-5.54, 3.09, 47.67], [-2.19, 1.3, 47.66], [-6.58, 1.31, 44.63], [-3.2, 3.13, 44.66], [-0.08, 1.27, 44.66], [-3.25, -0.5, 44.66], [-2.18, 1.3, 43.21], [-1.15, -0.53, 41.76], [-4.27, 1.33, 41.76], [-1.11, 3.11, 41.75], [-4.38, -2.51, 41.78], [-2.18, 1.31, 38.76], [-5.4, -0.68, 38.79], [-2.28, 5.09, 38.79], [-5.45, 3.31, 38.79], [-4.38, -2.51, 37.34], [-3.36, 3.29, 35.88], [-6.47, -2.49, 35.88], [-3.31, -0.71, 35.88], [-6.58, 1.3, 35.91], [-4.39, -2.51, 32.96], [-0.87, 7.08, 32.94], [-4.44, 1.09, 32.94], [-1.24, 3.36, 32.94], [-6.59, 1.3, 31.42], [-5.88, -0.98, 29.49], [-2.32, 5.62, 29.5], [-4.98, 3.05, 29.48], [-2.19, 1.3, 30.51]], "largest_force_eV_per_A": 0.019}, "notes_on_the_results": {"warnings": ["The joined cell has next to no gap in r²SCAN, so the offsets depend on how the states there are filled."]}, "run_times": ["structure search with the learned potential PET-MAD and D3 (81 atoms): 223 s on 16 vCPUs (AMD EPYC).", "r²SCAN+rVV10 potentials and edges of a bulk crystal in our DFT code, 2 runs (5 to 9 atoms): 5 to 6 s each on 16 vCPUs (AMD EPYC).", "HSE06 band edges of a bulk crystal in our DFT code, 2 runs (5 to 9 atoms): 12 to 17 s each on 16 vCPUs (AMD EPYC, Intel Xeon).", "r²SCAN+rVV10 relaxation of a slab in our DFT code, 3 runs (36 to 81 atoms): 41 to 292 s each on 16 vCPUs (AMD EPYC, Intel Xeon).", "r²SCAN+rVV10 single point of a slab in our DFT code, 3 runs (36 to 81 atoms): 20 to 148 s each on 16 vCPUs (AMD EPYC, Intel Xeon)."]}